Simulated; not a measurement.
{"formula": "Y3Bi5O12", "space_group": "I-43m", "property": "band gap", "method": {"name": "HSE06, without phonons or spin–orbit coupling, but for the values that name the coupling", "program": "dft", "known_error": "In our tests on 150 semiconductors to which it gave 1 to 4 eV, HSE06 missed the measured gap by 0.3 eV on average, and was up to about 1 eV too narrow in ionic ones."}, "notes": ["HSE06's band edges were sought on its k-mesh, at points where the ground state's bands lie at or near their edges, and where its own levels pointed to a narrower gap. So a place that symmetry doesn't fix is usually taken from those bands, and is only rough.", "The change that spin–orbit coupling makes to the gap is from HSE06 made self-consistent with it.", "HSE06's band edges weren't searched for again with the coupling, so its gap with that may really be narrower.", "In our tests on 16 gaps under 4 eV, HSE06 with the coupling was 0.2 eV narrower than measured on average, and it can be 1 eV narrower in an ionic crystal.", "Coordinates of k are in the reciprocal axes of the conventional cell."], "caution": "The crystal's structure or ground state is in some doubt; see the notes after the results.", "values": {"band_gap_eV": 3.89, "gap_type": "direct", "valence_top_at": "near k = (0.24, 0.22, 0.22)", "conduction_bottom_at": "near k = (0.24, 0.22, 0.22)", "least_direct_gap_eV": 3.89, "band_gap_with_spin_orbit_eV": 3.8, "gap_type_with_spin_orbit": "indirect, but nearly direct", "least_direct_gap_with_spin_orbit_eV": 3.81}, "structure": {"cell": {"a": 10.988}, "sites": [["Y", "12d", 0.25, 0.5, 0], ["Bi", "8c", 0.2387, 0.2387, 0.2387], ["Bi", "12e", 0.282, 0, 0], ["O", "24g", 0.1052, 0.1052, 0.3976], ["O", "24g", 0.1379, 0.1379, 0.6541]], "relaxed_in": "r²SCAN", "starting_structure": "a guess, made by putting other elements into another crystal's structure, and relaxing or resizing it with learned potentials"}, "ground_state": {"method": "r²SCAN", "program": "dft", "energy_above_hull_meV_per_atom": 0, "band_gap_eV": 3.25, "band_gap_with_spin_orbit_eV": 3.12, "magnetic_order": "none"}, "notes_on_the_results": {"notes": ["The remaining notes are on the crystal's structure and ground state.", "The ground state's band edges weren't searched for again with spin–orbit coupling, so its gap with that may be too wide."]}, "run_times": {"this_property": ["HSE06 single point with band energies, 2 runs (40 atoms, 2×2×2 k-mesh): 85 s (bands at 3 k-points) and 2.0 min (bands at 4 k-points) on 16 vCPUs (AMD EPYC).", "HSE06+SOC single point with band energies (40 atoms, 2×2×2 k-mesh, bands at 3 k-points): 35 min on 8 vCPUs (AMD EPYC).", "Together these used 5.5 vCPU-hours."]}}